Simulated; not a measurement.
{"series": "Wet etching by HF₂⁻, with 3 further water molecules: Si(OH)–NHSiH₃, with NHSiH₃ or OSiH₃ on the centre", "what_changes": "the number of OSiH₃ groups on the centre", "about": "These values are gathered from the members' own records, and the series may have further members that aren't given here. A pair of members is compared in the methods that have both. The methods disagree on it if two put it in opposite orders, each by more than any stated margin, and it's otherwise too close to tell if one is within that margin. Signs are counted likewise. A percentage is null where the mean size is within the margin. Agreement between methods doesn't show that they're right.", "quantities": [{"quantity": "the free-energy barrier at 25 °C, in kJ/mol, as the largest rise from the separate reactants, their complex or an intermediate", "methods_and_checks": ["Each cluster is a free molecule, whose name gives the bond that breaks after a dash, or as atoms 1 and 2 of its SMILES, and one step's rate isn't a film's etch rate. The functionals' values are def2-TZVPD single points by PySCF 2.15.1, in SMD water unless another continuum is named, on B3LYP-D4's structures, which a learned potential proposed, and with B3LYP-D4's vibrations. Any CCSD(T) is Psi4 1.11's DLPNO, with MP2's correction to the basis limit and ωB97M-V's solvation. The separate reactants are the cluster alone, and the etchant with its waters, each at 1 mol/L but for water, which is pure. Every method's barrier is along the path whose top is the lowest found by ωB97M-V, though it may start from a minimum beside that path, and every method's highest free energy is on that same path, which needn't be the lowest by the other methods. These calculations missed their check against measurements. ωB97M-V's barriers are 13 kJ/mol (17%) off on average for molecules in water, and order 49 of 53 clearly different pairs rightly, but its differences are about as far off as the measured ones are large. Against films' etch rates it's 27 kJ/mol (30%) off for Si, Ge and their compounds, and 44 (54%) too low for metals' oxides. It orders only 24 of 35 clear pairs of films rightly, and wrongly makes nitride faster than silica in dilute HF, and Ge slower than Si in H₂O₂."], "members": [{"member": "Si(NHSiH₃)₂(OH)–NHSiH₃", "note": "Associative.", "ωB97M-V": 63.6, "PBE0-D3(BJ)": 65.8, "r²SCAN-D4": 53.6, "LC-ωPBE-D3(BJ)": 71.1, "CCSD(T)": 73.3, "ωB97M-V in C-PCM": 64.8}, {"member": "Si(NHSiH₃)(OSiH₃)(OH)–NHSiH₃", "note": "Associative.", "ωB97M-V": 52.7, "PBE0-D3(BJ)": 56.6, "r²SCAN-D4": 48.4, "LC-ωPBE-D3(BJ)": 60.8, "ωB97M-V in C-PCM": 54.5}, {"member": "Si(OSiH₃)₂(OH)–NHSiH₃", "note": "Associative. Its record lists a doubt.", "ωB97M-V": 65.1, "PBE0-D3(BJ)": 70.8, "r²SCAN-D4": 56.0, "LC-ωPBE-D3(BJ)": 74.0, "ωB97M-V in C-PCM": 69.2}], "agreement": {"margin": 4.0, "all methods": {"on_each_member's_sign": {"agree": 3, "disagree": 0}, "on_each_pair's_order": {"agree": 2, "disagree": 0, "too_close_to_tell": 1}}, "PBE0-D3(BJ) against ωB97M-V": {"on_each_member's_sign": {"agree": 3, "disagree": 0}, "on_each_pair's_order": {"agree": 2, "disagree": 0, "too_close_to_tell": 1}, "mean_difference": 3.93, "mean_absolute_difference_as_percent_of_the_mean_size": 6.5, "mean_absolute_difference_in_changes_between_members_as_percent_of_their_mean_size": 28.2}, "r²SCAN-D4 against ωB97M-V": {"on_each_member's_sign": {"agree": 3, "disagree": 0}, "on_each_pair's_order": {"agree": 2, "disagree": 0, "too_close_to_tell": 1}, "mean_difference": -7.8, "mean_absolute_difference_as_percent_of_the_mean_size": 12.9, "mean_absolute_difference_in_changes_between_members_as_percent_of_their_mean_size": 46.0}, "LC-ωPBE-D3(BJ) against ωB97M-V": {"on_each_member's_sign": {"agree": 3, "disagree": 0}, "on_each_pair's_order": {"agree": 2, "disagree": 0, "too_close_to_tell": 1}, "mean_difference": 8.17, "mean_absolute_difference_as_percent_of_the_mean_size": 13.5, "mean_absolute_difference_in_changes_between_members_as_percent_of_their_mean_size": 11.3}, "ωB97M-V in C-PCM against ωB97M-V": {"on_each_member's_sign": {"agree": 3, "disagree": 0}, "on_each_pair's_order": {"agree": 2, "disagree": 0, "too_close_to_tell": 1}, "mean_difference": 2.37, "mean_absolute_difference_as_percent_of_the_mean_size": 3.9, "mean_absolute_difference_in_changes_between_members_as_percent_of_their_mean_size": 23.4}}}, {"quantity": "the path's highest free energy above the separate reactants at 25 °C, in kJ/mol", "methods_and_checks": ["Each cluster is a free molecule, whose name gives the bond that breaks after a dash, or as atoms 1 and 2 of its SMILES, and one step's rate isn't a film's etch rate. The functionals' values are def2-TZVPD single points by PySCF 2.15.1, in SMD water unless another continuum is named, on B3LYP-D4's structures, which a learned potential proposed, and with B3LYP-D4's vibrations. Any CCSD(T) is Psi4 1.11's DLPNO, with MP2's correction to the basis limit and ωB97M-V's solvation. The separate reactants are the cluster alone, and the etchant with its waters, each at 1 mol/L but for water, which is pure. Every method's barrier is along the path whose top is the lowest found by ωB97M-V, though it may start from a minimum beside that path, and every method's highest free energy is on that same path, which needn't be the lowest by the other methods. These calculations missed their check against measurements. ωB97M-V's barriers are 13 kJ/mol (17%) off on average for molecules in water, and order 49 of 53 clearly different pairs rightly, but its differences are about as far off as the measured ones are large. Against films' etch rates it's 27 kJ/mol (30%) off for Si, Ge and their compounds, and 44 (54%) too low for metals' oxides. It orders only 24 of 35 clear pairs of films rightly, and wrongly makes nitride faster than silica in dilute HF, and Ge slower than Si in H₂O₂."], "members": [{"member": "Si(NHSiH₃)₂(OH)–NHSiH₃", "ωB97M-V": 63.6, "PBE0-D3(BJ)": 65.8, "r²SCAN-D4": 53.6, "LC-ωPBE-D3(BJ)": 71.1, "CCSD(T)": 73.3, "ωB97M-V in C-PCM": 64.8}, {"member": "Si(NHSiH₃)(OSiH₃)(OH)–NHSiH₃", "ωB97M-V": 52.7, "PBE0-D3(BJ)": 56.6, "r²SCAN-D4": 48.4, "LC-ωPBE-D3(BJ)": 60.8, "ωB97M-V in C-PCM": 54.5}, {"member": "Si(OSiH₃)₂(OH)–NHSiH₃", "ωB97M-V": 65.1, "PBE0-D3(BJ)": 70.8, "r²SCAN-D4": 56.0, "LC-ωPBE-D3(BJ)": 74.0, "ωB97M-V in C-PCM": 69.2}], "agreement": {"margin": 4.0, "all methods": {"on_each_member's_sign": {"agree": 3, "disagree": 0}, "on_each_pair's_order": {"agree": 2, "disagree": 0, "too_close_to_tell": 1}}, "PBE0-D3(BJ) against ωB97M-V": {"on_each_member's_sign": {"agree": 3, "disagree": 0}, "on_each_pair's_order": {"agree": 2, "disagree": 0, "too_close_to_tell": 1}, "mean_difference": 3.93, "mean_absolute_difference_as_percent_of_the_mean_size": 6.5, "mean_absolute_difference_in_changes_between_members_as_percent_of_their_mean_size": 28.2}, "r²SCAN-D4 against ωB97M-V": {"on_each_member's_sign": {"agree": 3, "disagree": 0}, "on_each_pair's_order": {"agree": 2, "disagree": 0, "too_close_to_tell": 1}, "mean_difference": -7.8, "mean_absolute_difference_as_percent_of_the_mean_size": 12.9, "mean_absolute_difference_in_changes_between_members_as_percent_of_their_mean_size": 46.0}, "LC-ωPBE-D3(BJ) against ωB97M-V": {"on_each_member's_sign": {"agree": 3, "disagree": 0}, "on_each_pair's_order": {"agree": 2, "disagree": 0, "too_close_to_tell": 1}, "mean_difference": 8.17, "mean_absolute_difference_as_percent_of_the_mean_size": 13.5, "mean_absolute_difference_in_changes_between_members_as_percent_of_their_mean_size": 11.3}, "ωB97M-V in C-PCM against ωB97M-V": {"on_each_member's_sign": {"agree": 3, "disagree": 0}, "on_each_pair's_order": {"agree": 2, "disagree": 0, "too_close_to_tell": 1}, "mean_difference": 2.37, "mean_absolute_difference_as_percent_of_the_mean_size": 3.9, "mean_absolute_difference_in_changes_between_members_as_percent_of_their_mean_size": 23.4}}}]}